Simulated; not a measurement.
{"material": "Fm-3m Au(100) on P6₃/mmc CuScO₂(10-10)", "family": "metals on semiconductors and insulators", "design": {"substrate": "CuScO2", "film": "Au", "fit": 1}, "method": "One abrupt interface between two stoichiometric slabs in vacuum, at 0 K, with the film strained to the substrate. Indices are on the axes of each space group's standard setting. Each crystal was relaxed beforehand in r²SCAN+rVV10 in VASP. The learned potential PET-MAD ranked its faces and endings, and with D3 chose the arrangement, and but for magnetic metals and some other magnets set the film's thinning and inner displacements and each slab's far face, which DFT holds as they are. r²SCAN+rVV10 in our DFT code (PAW, 480 eV, dipole correction) relaxed up to 6 Å on each side of the interface, and the same atoms of each slab alone, for up to three pairs of endings. The values are those of the pair with the highest work of separation less the cost of its two cuts, which is the potential's less what the bare slabs gain in DFT. Band edges are those of the unstrained bulk crystals in HSE06, plus any spin–orbit shift from r²SCAN in VASP, lined up by the atoms' potentials in each slab's middle, and followed to the interface along any field there.", "check_against_measurements": {"summary": "The barriers were compared with published measurements on 249 pairs, whatever face was measured and with a pair's two barriers related by its measured gap, and were 0.45 eV off for electrons and 0.53 for holes (root mean square), with the largest misses on wide gaps. Their differences between two substrates under one metal beat predicting none, though for electrons only narrowly without the gaps of over 5 eV, but those between two metals on one substrate didn't: they were 0.44 eV off against 0.38, though 70% of those measured at 0.2 eV or more had the right sign. The works were compared with those of 62 pairs, mostly from liquid drops on ceramics or glass and then raised by 28% (the median by which the solid metals' calculated surface energies exceed their liquids' measured surface tensions), and were 0.76 J/m² too high on average, most of all on nitrides, SiC and diamond, and their differences were worse than predicting none (1.04 against 0.54 J/m²). The dipole is unchecked. Where two metals' barriers were calculated to differ by 0.65 eV or more, the measured difference was typically a third of that, so a ranking of metals is the calculation's, and may not hold in real contacts. The 25 electron barriers that were calculated at 0.6 eV or less, with 1.5 eV or more for holes, were 0.5 eV too low on average. About a fifth of the library was added after this comparison: most of its magnets, ordered alloys and semimetals, every crystal of over 24 atoms, and those with Pr, Nd or a noble gas. Eleven electron barriers with those metals, seven of them Cr's, were then 0.77 eV off, or 0.43 without Cr on BN, which was 2.2 eV too low. Three more were stopped unfinished.", "properties": {"electron barrier": {"bar": "missed, with an error in a change of substrate of 0.63 eV, against a bar of 0.40 and 1.31 for predicting no change", "least_change_taken_as_resolved": "0.65 eV"}, "hole barrier": {"bar": "missed, with an error in a change of substrate of 0.80 eV, against a bar of 0.40 and 1.71 for predicting no change", "least_change_taken_as_resolved": "0.8 eV"}}, "failed": {"a barrier's change between two metals on one substrate": "an error of 0.44 eV, against a bar of 0.40 and 0.38 for predicting no change", "work of separation": "an error in a change of 1.04 J/m², against a bar of 0.45 and 0.54 for predicting no change"}}, "warnings": ["Nothing tests how far the two crystals would react in time, or whether this interface could be grown. Other faces, endings or oxygen contents can give very different values."], "caution": "Some of these results are doubtful; see the notes after them.", "substrate": {"formula": "CuScO2", "space_group": "P6_3/mmc", "lattice_lengths_A": [3.212, 3.212, 11.378], "face": "(10-10)", "cells_in_the_ending": 1, "outer_planes_before_relaxing": "CuO₂, Sc₂ at 0.9 Å, CuO₂ at 1.9 Å, CuO₂ at 2.8 Å", "on_the_relaxed_bare_face": "each element's outermost atom lies at a depth of 0.0 Å for O, 0.1 Å for Cu and 0.9 Å for Sc", "hse06_gap_eV": 3.65, "r2scan_rvv10_gap_without_spin_orbit_coupling_eV": 2.55, "spin_orbit_coupling_included": true, "bare_ionisation_energy_eV": 5.73, "bare_electron_affinity_eV": 2.08}, "film": {"formula": "Au", "space_group": "Fm-3m", "lattice_lengths_A": [4.112, 4.112, 4.112], "face": "(100)", "cells_in_the_ending": 1, "outer_planes_before_relaxing": "Au, Au at 2.1 Å", "note": "The lattice lengths are the unstrained crystal's, and the bare levels the strained film's.", "bare_work_function_eV": 5.14}, "fit": "9 cells of Au(100) on 2 of CuScO₂(10-10), with [01-3] along [1-210], in 73.1 Å² and 166 atoms; the film is strained by +0.9% and −4.8% in the plane and +3.0% along its normal", "values": {"electron_barrier_eV": 2.35, "hole_barrier_eV": 1.31, "work_of_separation_J_per_m2": 0.96, "shortest_distance_across_A": 2.32, "interface_dipole_eV": 0.72}, "standard_errors": {}, "definitions": {"electron_barrier_eV": "The substrate's conduction edge less the Fermi level.", "hole_barrier_eV": "The Fermi level less the substrate's valence edge.", "work_of_separation_J_per_m2": "The energy to part the interface into two relaxed slabs, with the film still strained.", "shortest_distance_across_A": "The shortest distance between an atom of the substrate and one of the film.", "interface_dipole_eV": "How far joining raises the film's levels against the substrate's, from where a common vacuum level puts them."}, "search": ["the learned potential PET-MAD, with D3's dispersion, relaxed 32 placings, and has a work of separation of 1.02 J/m² for this one", "CuScO₂ ends, before relaxing and in one cell of its face, in CuO₂, Sc₂ at 0.9 Å, CuO₂ at 1.9 Å, CuO₂ at 2.8 Å"], "other_endings": [], "bonding": "shortest distance across 2.32 Å (Au–O, the film's atom first); contacts within 1.17 times their covalent radii and 0.7 Å of both atoms' shortest: Au–O 2.7 per nm² at 2.32–2.36 Å, Au–Cu 8.2 per nm² at 2.68–3.10 Å, Au–Sc 6.8 per nm² at 3.11–3.52 Å", "structure": {"cell_A": [[-6.424, 0.0, 0.0], [-3.212, -11.378, 0.0], [0.0, 0.0, 44.8]], "symbols": "Cu O O Sc Sc Cu O O Cu O O Sc Sc Cu O O Cu O O Sc Sc Cu O O Cu O O Sc Sc Cu O O Cu O O Sc Sc Cu O O Cu O O Sc Sc Cu O O Cu O O Sc Sc Cu O O Cu O O Sc Sc Cu O O Cu O O Sc Sc Cu O O Cu O O Sc Sc Cu O O Cu O O Sc Sc Cu O O Cu O O Sc Sc Cu O O Cu O O Sc Sc Cu O O Cu O O Sc Sc Cu O O Au Au Au Au Au Au Au Au Au Au Au Au Au Au Au Au Au Au Au Au Au Au Au Au Au Au Au Au Au Au Au Au Au Au Au Au Au Au Au Au Au Au Au Au Au Au Au Au Au Au Au Au Au Au", "substrate_atoms": 112, "positions_from_the_learned_potential_A": [[-4.82, -8.54, 7.0], [-4.82, -10.35, 6.96], [-4.83, -6.72, 6.97], [-6.42, -11.17, 7.84], [-6.43, -5.9, 7.84], [-4.82, -2.85, 8.83], [-4.81, -1.02, 8.69], [-4.82, -4.67, 8.69], [-6.42, -8.53, 9.7], [-6.42, -10.36, 9.7], [-6.43, -6.71, 9.7], [-1.61, -0.05, 10.57], [-4.82, -5.63, 10.57], [-6.42, -2.84, 11.48], [-6.42, -1.03, 11.51], [-6.43, -4.66, 11.51], [-4.82, -8.53, 12.41], [-4.82, -10.36, 12.41], [-4.82, -6.71, 12.41], [-3.21, 0.0, 13.33], [-6.42, -5.69, 13.33], [-4.82, -2.84, 14.26], [-4.82, -1.02, 14.26], [-4.82, -4.67, 14.26], [-6.42, -8.53, 15.19], [-6.42, -10.36, 15.19], [-6.42, -6.71, 15.19], [-1.61, 0.0, 16.12], [-4.82, -5.69, 16.12], [-3.21, -2.84, 17.04], [-3.21, -1.02, 17.04], [-3.21, -4.67, 17.04], [-4.82, -8.53, 17.97], [-4.82, -10.36, 17.97], [-4.82, -6.71, 17.97], [-3.21, 0.0, 18.9], [-6.42, -5.69, 18.9], [-4.82, -2.84, 19.83], [-4.82, -1.02, 19.83], [-4.82, -4.67, 19.83], [-6.42, -8.53, 20.71], [-6.43, -10.35, 20.73], [-6.42, -6.71, 20.73], [-4.83, -11.36, 21.66], [-4.81, -5.7, 21.66], [-3.21, -2.84, 22.59], [-3.23, -1.0, 22.59], [-3.2, -4.68, 22.59], [-4.84, -8.53, 23.63], [-4.82, -10.34, 23.49], [-4.8, -6.72, 23.5], [-6.44, -11.35, 24.43], [-6.39, -5.67, 24.41], [-4.84, -2.82, 25.26], [-4.83, -1.01, 25.19], [-4.8, -4.62, 25.11], [-8.03, -8.54, 7.0], [-8.03, -10.35, 6.96], [-8.04, -6.72, 6.97], [-3.21, -11.17, 7.84], [-3.22, -5.9, 7.84], [-1.6, -2.85, 8.83], [-1.6, -1.02, 8.69], [-1.61, -4.67, 8.69], [-3.21, -8.53, 9.7], [-3.21, -10.36, 9.7], [-3.21, -6.71, 9.7], [-4.82, -0.05, 10.57], [-1.61, -5.63, 10.57], [-3.21, -2.84, 11.48], [-3.21, -1.03, 11.51], [-3.21, -4.66, 11.51], [-8.03, -8.53, 12.41], [-8.03, -10.36, 12.41], [-8.03, -6.71, 12.41], [-6.42, 0.0, 13.33], [-3.21, -5.69, 13.33], [-1.61, -2.84, 14.26], [-1.61, -1.02, 14.26], [-1.61, -4.67, 14.26], [-3.21, -8.53, 15.19], [-3.21, -10.36, 15.19], [-3.21, -6.71, 15.19], [-4.82, 0.0, 16.12], [-8.03, -5.69, 16.12], [-6.42, -2.84, 17.04], [-6.42, -1.02, 17.04], [-6.42, -4.67, 17.04], [-8.03, -8.53, 17.97], [-8.03, -10.36, 17.97], [-8.03, -6.71, 17.97], [-6.42, 0.0, 18.9], [-3.21, -5.69, 18.9], [-1.61, -2.84, 19.83], [-1.61, -1.02, 19.83], [-1.61, -4.67, 19.83], [-3.21, -8.53, 20.71], [-3.22, -10.35, 20.73], [-3.21, -6.71, 20.74], [-8.04, -11.35, 21.66], [-8.02, -5.71, 21.67], [-6.42, -2.85, 22.58], [-6.43, -1.01, 22.58], [-6.41, -4.68, 22.58], [-8.01, -8.53, 23.74], [-8.06, -10.34, 23.5], [-8.01, -6.72, 23.51], [-0.03, -0.02, 24.41], [-3.2, -5.68, 24.43], [-1.58, -2.84, 25.27], [-1.64, -1.04, 25.12], [-1.57, -4.64, 25.16], [-0.48, -0.83, 37.84], [-4.94, -0.2, 35.72], [-0.47, -0.82, 33.58], [-4.94, -0.18, 31.46], [-0.47, -0.69, 29.3], [-8.15, -11.16, 27.18], [-1.91, -3.36, 37.84], [-6.37, -2.73, 35.72], [-1.9, -3.35, 33.58], [-6.37, -2.71, 31.42], [-1.9, -3.41, 29.39], [-6.4, -2.77, 27.43], [-4.41, -2.1, 37.84], [-2.45, -1.46, 35.72], [-4.4, -2.09, 33.58], [-2.44, -1.45, 31.46], [-4.43, -2.02, 29.36], [-2.51, -1.41, 27.42], [-3.34, -5.89, 37.84], [-7.8, -5.26, 35.72], [-3.33, -5.88, 33.58], [-7.79, -5.26, 31.47], [-3.31, -6.0, 29.34], [-7.8, -5.63, 27.24], [-5.83, -4.62, 37.84], [-3.87, -3.99, 35.72], [-5.83, -4.62, 33.58], [-3.87, -3.98, 31.46], [-5.84, -4.75, 29.34], [-3.82, -4.02, 27.43], [-4.76, -8.42, 37.84], [-2.8, -7.78, 35.72], [-4.76, -8.41, 33.58], [-2.78, -7.8, 31.47], [-4.76, -8.42, 29.39], [-2.8, -7.98, 26.54], [-7.26, -7.15, 37.84], [-5.3, -6.52, 35.72], [-7.26, -7.14, 33.58], [-5.28, -6.51, 31.49], [-7.24, -7.24, 29.29], [-5.16, -6.73, 27.18], [-6.19, -10.94, 37.84], [-4.23, -10.31, 35.72], [-6.18, -10.94, 33.58], [-4.24, -10.31, 31.47], [-6.22, -10.82, 29.32], [-4.39, -10.12, 27.13], [-8.69, -9.68, 37.84], [-6.73, -9.05, 35.72], [-8.68, -9.67, 33.58], [-6.73, -9.04, 31.46], [-8.7, -9.58, 29.27], [-6.68, -8.86, 26.29]], "relaxed_positions_A": [[-4.82, -8.54, 7.0], [-4.82, -10.35, 6.96], [-4.83, -6.72, 6.97], [-6.42, -11.17, 7.84], [-6.43, -5.9, 7.84], [-4.82, -2.85, 8.83], [-4.81, -1.02, 8.69], [-4.82, -4.67, 8.69], [-6.42, -8.53, 9.7], [-6.42, -10.36, 9.7], [-6.43, -6.71, 9.7], [-1.61, -0.05, 10.57], [-4.82, -5.63, 10.57], [-6.42, -2.84, 11.48], [-6.42, -1.03, 11.51], [-6.43, -4.66, 11.51], [-4.82, -8.53, 12.41], [-4.82, -10.36, 12.41], [-4.82, -6.71, 12.41], [-3.21, 0.0, 13.33], [-6.42, -5.69, 13.33], [-4.82, -2.84, 14.26], [-4.82, -1.02, 14.26], [-4.82, -4.67, 14.26], [-6.42, -8.53, 15.19], [-6.42, -10.36, 15.19], [-6.42, -6.71, 15.19], [-1.61, 0.0, 16.12], [-4.82, -5.69, 16.12], [-3.21, -2.84, 17.04], [-3.21, -1.02, 17.04], [-3.21, -4.67, 17.04], [-4.82, -8.53, 17.97], [-4.82, -10.36, 17.97], [-4.82, -6.71, 17.97], [-3.21, 0.0, 18.9], [-6.42, -5.69, 18.9], [-4.82, -2.84, 19.83], [-4.82, -1.02, 19.83], [-4.82, -4.67, 19.83], [-6.41, -8.53, 20.7], [-6.43, -10.35, 20.74], [-6.41, -6.71, 20.74], [-4.83, -11.37, 21.67], [-4.8, -5.7, 21.67], [-3.22, -2.84, 22.61], [-3.24, -1.0, 22.59], [-3.19, -4.68, 22.59], [-4.86, -8.53, 23.61], [-4.83, -10.34, 23.49], [-4.8, -6.72, 23.51], [-6.44, -11.35, 24.43], [-6.39, -5.66, 24.42], [-4.85, -2.82, 25.23], [-4.84, -1.01, 25.18], [-4.78, -4.61, 25.09], [-8.03, -8.54, 7.0], [-8.03, -10.35, 6.96], [-8.04, -6.72, 6.97], [-3.21, -11.17, 7.84], [-3.22, -5.9, 7.84], [-1.6, -2.85, 8.83], [-1.6, -1.02, 8.69], [-1.61, -4.67, 8.69], [-3.21, -8.53, 9.7], [-3.21, -10.36, 9.7], [-3.21, -6.71, 9.7], [-4.82, -0.05, 10.57], [-1.61, -5.63, 10.57], [-3.21, -2.84, 11.48], [-3.21, -1.03, 11.51], [-3.21, -4.66, 11.51], [-8.03, -8.53, 12.41], [-8.03, -10.36, 12.41], [-8.03, -6.71, 12.41], [-6.42, 0.0, 13.33], [-3.21, -5.69, 13.33], [-1.61, -2.84, 14.26], [-1.61, -1.02, 14.26], [-1.61, -4.67, 14.26], [-3.21, -8.53, 15.19], [-3.21, -10.36, 15.19], [-3.21, -6.71, 15.19], [-4.82, 0.0, 16.12], [-8.03, -5.69, 16.12], [-6.42, -2.84, 17.04], [-6.42, -1.02, 17.04], [-6.42, -4.67, 17.04], [-8.03, -8.53, 17.97], [-8.03, -10.36, 17.97], [-8.03, -6.71, 17.97], [-6.42, 0.0, 18.9], [-3.21, -5.69, 18.9], [-1.61, -2.84, 19.83], [-1.61, -1.02, 19.83], [-1.61, -4.67, 19.83], [-3.22, -8.53, 20.7], [-3.22, -10.35, 20.73], [-3.21, -6.72, 20.74], [-8.04, -11.35, 21.67], [-8.02, -5.71, 21.67], [-6.42, -2.84, 22.59], [-6.43, -1.01, 22.59], [-6.41, -4.68, 22.58], [-8.0, -8.53, 23.76], [-8.07, -10.33, 23.5], [-8.0, -6.72, 23.51], [-0.03, -0.03, 24.42], [-3.2, -5.69, 24.44], [-1.58, -2.84, 25.24], [-1.65, -1.05, 25.09], [-1.58, -4.64, 25.15], [-0.48, -0.83, 37.82], [-4.95, -0.2, 35.7], [-0.48, -0.83, 33.57], [-4.94, -0.19, 31.46], [-0.45, -0.69, 29.29], [-8.11, -11.16, 27.2], [-1.91, -3.36, 37.82], [-6.38, -2.73, 35.7], [-1.91, -3.35, 33.57], [-6.37, -2.71, 31.4], [-1.9, -3.41, 29.37], [-6.4, -2.77, 27.41], [-4.41, -2.1, 37.82], [-2.45, -1.47, 35.7], [-4.4, -2.09, 33.57], [-2.44, -1.46, 31.44], [-4.43, -2.01, 29.35], [-2.48, -1.41, 27.42], [-3.34, -5.89, 37.82], [-7.8, -5.26, 35.7], [-3.33, -5.88, 33.57], [-7.8, -5.25, 31.47], [-3.32, -5.99, 29.33], [-7.81, -5.62, 27.25], [-5.84, -4.63, 37.82], [-3.88, -3.99, 35.7], [-5.83, -4.62, 33.57], [-3.88, -3.98, 31.44], [-5.85, -4.75, 29.33], [-3.83, -4.01, 27.43], [-4.77, -8.42, 37.82], [-2.81, -7.79, 35.7], [-4.76, -8.41, 33.57], [-2.78, -7.79, 31.45], [-4.76, -8.42, 29.39], [-2.8, -7.97, 26.55], [-7.27, -7.16, 37.82], [-5.31, -6.52, 35.7], [-7.26, -7.15, 33.57], [-5.28, -6.5, 31.48], [-7.24, -7.24, 29.32], [-5.17, -6.7, 27.18], [-6.2, -10.95, 37.82], [-4.23, -10.32, 35.7], [-6.19, -10.94, 33.57], [-4.24, -10.33, 31.47], [-6.21, -10.83, 29.32], [-4.36, -10.15, 27.13], [-8.69, -9.68, 37.82], [-6.73, -9.05, 35.7], [-8.69, -9.68, 33.57], [-6.73, -9.04, 31.45], [-8.71, -9.58, 29.3], [-6.65, -8.87, 26.3]], "largest_force_eV_per_A": 0.042}, "notes_on_the_results": {"known_limit": "Against measurements of liquid metals on crystals with a gap, this method's works of separation did worse than predicting no change. They are those of ideal, clean faces, and can be many times the measured ones, above all on diamond, SiC and nitrides. "}, "run_times": ["structure search with the learned potential PET-MAD and D3 (166 atoms): 244 s on 16 vCPUs (Intel Xeon).", "r²SCAN+rVV10 potentials and edges of a bulk crystal in our DFT code (8 atoms): 4 s on 16 vCPUs (AMD EPYC).", "HSE06 band edges of a bulk crystal in our DFT code (8 atoms): 6 s on 16 vCPUs (AMD EPYC).", "r²SCAN+rVV10 relaxation of a slab in our DFT code, 3 runs (54 to 166 atoms): 82 to 444 s each on 16 vCPUs (AMD EPYC, Intel Xeon).", "r²SCAN+rVV10 single point of a slab in our DFT code (166 atoms): 464 s on 60 vCPUs (AMD EPYC).", "r²SCAN+rVV10 single point of a slab in our DFT code, 2 runs (54 to 112 atoms): 87 to 155 s each on 16 vCPUs (AMD EPYC)."]}